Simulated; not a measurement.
{"material": "P6₃/mcm Ti₅Si₃(10-10) on Fm-3m YN(100)", "family": "metals on semiconductors and insulators", "design": {"substrate": "YN", "film": "Ti5Si3", "fit": 1}, "method": "One abrupt interface between two stoichiometric slabs in vacuum, at 0 K, with the film strained to the substrate. Indices are on the axes of each space group's standard setting. Each crystal was relaxed beforehand in r²SCAN+rVV10 in VASP. The learned potential PET-MAD ranked its faces and endings, and with D3 chose the arrangement, and but for magnetic metals and some other magnets set the film's thinning and inner displacements and each slab's far face, which DFT holds as they are. r²SCAN+rVV10 in our DFT code (PAW, 480 eV, dipole correction) relaxed up to 6 Å on each side of the interface, and the same atoms of each slab alone, for up to three pairs of endings. The values are those of the pair with the highest work of separation less the cost of its two cuts, which is the potential's less what the bare slabs gain in DFT. Band edges are those of the unstrained bulk crystals in HSE06, plus any spin–orbit shift from r²SCAN in VASP, lined up by the atoms' potentials in each slab's middle, and followed to the interface along any field there.", "check_against_measurements": {"summary": "The barriers were compared with published measurements on 249 pairs, whatever face was measured and with a pair's two barriers related by its measured gap, and were 0.45 eV off for electrons and 0.53 for holes (root mean square), with the largest misses on wide gaps. Their differences between two substrates under one metal beat predicting none, though for electrons only narrowly without the gaps of over 5 eV, but those between two metals on one substrate didn't: they were 0.44 eV off against 0.38, though 70% of those measured at 0.2 eV or more had the right sign. The works were compared with those of 62 pairs, mostly from liquid drops on ceramics or glass and then raised by 28% (the median by which the solid metals' calculated surface energies exceed their liquids' measured surface tensions), and were 0.76 J/m² too high on average, most of all on nitrides, SiC and diamond, and their differences were worse than predicting none (1.04 against 0.54 J/m²). The dipole is unchecked. Where two metals' barriers were calculated to differ by 0.65 eV or more, the measured difference was typically a third of that, so a ranking of metals is the calculation's, and may not hold in real contacts. The 25 electron barriers that were calculated at 0.6 eV or less, with 1.5 eV or more for holes, were 0.5 eV too low on average. About a fifth of the library was added after this comparison: most of its magnets, ordered alloys and semimetals, every crystal of over 24 atoms, and those with Pr, Nd or a noble gas. Eleven electron barriers with those metals, seven of them Cr's, were then 0.77 eV off, or 0.43 without Cr on BN, which was 2.2 eV too low. Three more were stopped unfinished.", "properties": {"electron barrier": {"bar": "missed, with an error in a change of substrate of 0.63 eV, against a bar of 0.40 and 1.31 for predicting no change", "least_change_taken_as_resolved": "0.65 eV"}, "hole barrier": {"bar": "missed, with an error in a change of substrate of 0.80 eV, against a bar of 0.40 and 1.71 for predicting no change", "least_change_taken_as_resolved": "0.8 eV"}}, "failed": {"a barrier's change between two metals on one substrate": "an error of 0.44 eV, against a bar of 0.40 and 0.38 for predicting no change", "work of separation": "an error in a change of 1.04 J/m², against a bar of 0.45 and 0.54 for predicting no change"}}, "known_limit": "Against measurements of liquid metals on crystals with a gap, this method's works of separation did worse than predicting no change. They are those of ideal, clean faces, and can be many times the measured ones, above all on diamond, SiC and nitrides. Our DFT code often warns that a k-mesh, which is shifted off Γ, lacks the crystal's symmetry. For 107 bulk crystals with that warning, the HSE06 gaps were within 0.1 eV of VASP's. Its effect on the slabs is untested.", "warnings": ["Nothing tests how far the two crystals would react in time, or whether this interface could be grown. Other faces, endings or oxygen contents can give very different values."], "caution": "Some of these results are doubtful; see the notes after them.", "substrate": {"formula": "YN", "space_group": "Fm-3m", "lattice_lengths_A": [4.887, 4.887, 4.887], "face": "(100)", "cells_in_the_ending": 1, "outer_planes_before_relaxing": "YN, YN at 2.4 Å", "on_the_relaxed_bare_face": "each element's outermost atom lies at a depth of 0.0 Å for Y and 0.0 Å for N", "hse06_gap_eV": 1.06, "r2scan_rvv10_gap_without_spin_orbit_coupling_eV": 0.55, "spin_orbit_coupling_included": true, "bare_ionisation_energy_eV": 3.99, "bare_electron_affinity_eV": 2.93}, "film": {"formula": "Ti5Si3", "space_group": "P6_3/mcm", "lattice_lengths_A": [7.44, 7.44, 5.104], "face": "(10-10)", "cells_in_the_ending": 1, "outer_planes_before_relaxing": "Ti₂, Ti₂ at 0.5 Å, Si₂ at 0.9 Å, Si₂ at 2.3 Å", "on_the_relaxed_bare_face": "each element's outermost atom lies at a depth of 0.0 Å for Ti and 0.8 Å for Si", "note": "The lattice lengths are the unstrained crystal's, and the bare levels the strained film's.", "bare_work_function_eV": 4.03}, "fit": "2 cells of Ti₅Si₃(10-10) on 6 of YN(100), with [0001] along [001], in 71.6 Å² and 184 atoms; the film is strained by −1.5% and −4.2% in the plane and +1.6% along its normal", "values": {"electron_barrier_eV": -0.22, "hole_barrier_eV": 1.29, "work_of_separation_J_per_m2": 2.76, "shortest_distance_across_A": 2.01, "interface_dipole_eV": 1.33}, "standard_errors": {"electron_barrier_eV": 0.22, "hole_barrier_eV": 0.22, "interface_dipole_eV": 0.22}, "definitions": {"electron_barrier_eV": "The substrate's conduction edge less the Fermi level.", "hole_barrier_eV": "The Fermi level less the substrate's valence edge.", "work_of_separation_J_per_m2": "The energy to part the interface into two relaxed slabs, with the film still strained.", "shortest_distance_across_A": "The shortest distance between an atom of the substrate and one of the film.", "interface_dipole_eV": "How far joining raises the film's levels against the substrate's, from where a common vacuum level puts them.", "standard_errors": "Rough allowances for tied endings, a field in a slab, charge in r²SCAN's bands or a semimetal's gap on the k-mesh. They aren't statistical, and leave out the method's own error."}, "search": ["the learned potential PET-MAD, with D3's dispersion, relaxed 30 placings of 3 pairs of endings, and has a work of separation of 2.71 J/m² for this one", "YN ends, before relaxing and in one cell of its face, in YN, YN at 2.4 Å", "Ti₅Si₃ ends, before relaxing and in one cell of its face, in Ti₂, Ti₂ at 0.5 Å, Si₂ at 0.9 Å, Si₂ at 2.3 Å"], "other_endings": ["in the same DFT with Ti₅Si₃ ending in Si₂, Ti₂ at 0.4 Å, Ti₂ at 0.9 Å, Ti₂Si₂ at 2.5 Å, which ranks 1.10 J/m² behind: electron barrier −0.27 eV, hole barrier 1.33 eV, dipole +1.99 eV and work of separation 1.50 J/m², with a bare work function of 4.65 eV for Ti₅Si₃ and Si–N nearest across (its joined cell's furthest atom, of Si, moved 0.78 Å; less sure, for charge in r²SCAN's own bands and a negative barrier)", "in the same DFT with Ti₅Si₃ ending in Ti₂Si₂, Ti₂ at 1.6 Å, Ti₂ at 2.1 Å, Si₂ at 2.5 Å, which ranks 1.44 J/m² behind: electron barrier −0.30 eV, hole barrier 1.37 eV, dipole +1.30 eV and work of separation 1.31 J/m², with a bare work function of 3.92 eV for Ti₅Si₃ and Ti–N nearest across (its joined cell's furthest atom, of Ti, moved 0.52 Å; less sure, for charge in r²SCAN's own bands and a negative barrier)"], "bonding": "shortest distance across 2.01 Å (Ti–N, the film's atom first); contacts within 1.17 times their covalent radii and 0.7 Å of both atoms' shortest: Ti–N 8.4 per nm² at 2.01–2.09 Å, Ti–Y 2.8 per nm² at 2.99 Å, Si–Y 5.6 per nm² at 3.07 Å", "structure": {"cell_A": [[3.455, 3.455, 0.0], [-10.366, 10.366, 0.0], [0.0, 0.0, 50.4]], "symbols": "Y N Y N Y N Y N Y N Y N Y N Y N Y N Y N Y N Y N Y N Y N Y N Y N Y N Y N Y N Y N Y N Y N Y N Y N Y N Y N Y N Y N Y N Y N Y N Y N Y N Y N Y N Y N Y N Y N Y N Y N Y N Y N Y N Y N Y N Y N Y N Y N Y N Y N Y N Y N Y N Y N Y N Y N Y N Y N Y N Y N Ti Ti Si Si Ti Ti Ti Ti Si Si Si Si Ti Ti Ti Ti Ti Ti Si Si Ti Ti Ti Ti Si Si Si Si Ti Ti Ti Ti Ti Ti Si Si Ti Ti Ti Ti Si Si Si Si Ti Ti Ti Ti Ti Ti Si Si Ti Ti Ti Ti Si Si Si Si Ti Ti Ti Ti", "substrate_atoms": 120, "positions_from_the_learned_potential_A": [[-5.18, 8.64, 7.46], [-3.46, 10.36, 7.5], [-6.91, 6.91, 9.84], [-5.19, 8.64, 9.83], [-5.18, 8.64, 12.3], [-3.46, 6.91, 12.3], [-3.46, 10.37, 14.74], [-5.18, 8.64, 14.74], [-5.18, 8.64, 17.18], [-6.91, 10.37, 17.18], [-3.46, 10.37, 19.63], [-5.18, 8.64, 19.63], [-5.18, 8.64, 22.07], [-3.46, 6.91, 22.07], [-3.46, 10.37, 24.51], [-5.18, 8.64, 24.51], [-5.25, 8.58, 26.92], [-6.97, 10.31, 26.98], [-3.61, 10.17, 29.32], [-5.42, 8.47, 29.47], [-5.18, 12.09, 7.46], [-6.92, 10.36, 7.5], [-6.91, 10.37, 9.84], [-5.19, 12.09, 9.83], [-5.18, 12.09, 12.3], [-3.46, 10.37, 12.3], [-6.91, 10.37, 14.74], [-5.18, 12.09, 14.74], [-5.18, 12.09, 17.18], [-6.91, 13.82, 17.18], [-6.91, 10.37, 19.63], [-5.18, 12.09, 19.63], [-5.18, 12.09, 22.07], [-3.46, 10.37, 22.07], [-6.91, 10.37, 24.51], [-5.18, 12.09, 24.51], [-5.24, 12.03, 26.92], [3.45, 3.46, 26.99], [-7.1, 10.2, 29.32], [-5.35, 11.86, 29.48], [-1.73, 5.18, 7.46], [-0.0, 6.91, 7.5], [-3.45, 3.46, 9.84], [-1.73, 5.18, 9.83], [-1.73, 5.18, 12.3], [-0.0, 3.46, 12.3], [-0.0, 6.91, 14.74], [-1.73, 5.18, 14.74], [-1.73, 5.18, 17.18], [-3.46, 6.91, 17.18], [-0.0, 6.91, 19.63], [-1.73, 5.18, 19.63], [-1.73, 5.18, 22.07], [-0.0, 3.46, 22.07], [-0.0, 6.91, 24.51], [-1.73, 5.18, 24.51], [-1.66, 5.24, 26.92], [-3.46, 6.91, 26.99], [-3.29, 3.65, 29.32], [-1.49, 5.35, 29.47], [-1.73, 8.64, 7.46], [-3.46, 6.91, 7.5], [-3.45, 6.91, 9.84], [-1.73, 8.64, 9.83], [-1.73, 8.64, 12.3], [-0.0, 6.91, 12.3], [-3.46, 6.91, 14.74], [-1.73, 8.64, 14.74], [-1.73, 8.64, 17.18], [-3.46, 10.37, 17.18], [-3.46, 6.91, 19.63], [-1.73, 8.64, 19.63], [-1.73, 8.64, 22.07], [-3.46, 3.46, 22.07], [-3.46, 6.91, 24.51], [-1.73, 8.64, 24.51], [-5.18, 5.18, 26.92], [-3.51, 10.31, 26.97], [-3.45, 6.91, 29.36], [-1.73, 8.64, 29.49], [-8.64, 12.09, 7.46], [3.45, 3.45, 7.5], [-10.36, 10.37, 9.84], [1.72, 1.73, 9.83], [1.73, 1.73, 12.3], [-6.91, 10.37, 12.3], [3.46, 3.46, 14.74], [-8.64, 12.09, 14.74], [1.73, 1.73, 17.18], [-0.0, 3.46, 17.18], [0.0, 0.0, 19.63], [1.73, 1.73, 19.63], [1.73, 1.73, 22.07], [-6.91, 10.37, 22.07], [0.0, 0.0, 24.51], [1.73, 1.73, 24.51], [-8.64, 12.09, 26.92], [0.06, 3.51, 26.98], [-10.36, 10.37, 29.36], [-8.64, 12.1, 29.49], [1.73, 5.18, 7.46], [-0.0, 3.45, 7.5], [0.0, 3.46, 9.84], [1.72, 5.18, 9.83], [1.73, 5.18, 12.3], [3.46, 3.46, 12.3], [-0.0, 3.46, 14.74], [-1.73, 1.73, 14.74], [1.73, 5.18, 17.18], [-0.0, 6.91, 17.18], [-0.0, 3.46, 19.63], [1.73, 5.18, 19.63], [-1.73, 1.73, 22.07], [3.46, 3.46, 22.07], [-0.0, 3.46, 24.51], [1.73, 5.18, 24.51], [-1.67, 1.79, 26.92], [-3.4, 3.51, 26.98], [0.2, 3.62, 29.32], [-1.56, 1.96, 29.47], [1.24, 3.94, 42.77], [-8.15, 9.88, 42.77], [-7.25, 12.44, 42.94], [0.34, 1.38, 42.94], [-5.85, 11.03, 41.31], [-1.06, 2.78, 41.31], [-6.91, 13.82, 40.75], [-8.64, 12.09, 40.75], [-7.91, 9.64, 40.31], [1.0, 4.18, 40.31], [-6.76, 11.94, 38.95], [-0.15, 1.87, 38.95], [-4.32, 11.23, 38.52], [-6.05, 9.5, 38.52], [-8.84, 10.58, 38.01], [1.94, 3.24, 38.02], [-6.52, 11.75, 36.39], [-0.39, 2.07, 36.39], [0.5, 4.59, 36.38], [-7.4, 9.22, 36.38], [1.95, 3.25, 34.76], [-8.85, 10.57, 34.77], [0.84, 5.85, 34.22], [-1.06, 4.29, 34.21], [-0.09, 1.96, 33.84], [-6.82, 11.86, 33.83], [0.65, 3.87, 32.38], [-7.55, 9.96, 32.37], [-10.35, 10.36, 32.37], [-8.63, 12.1, 31.53], [-1.39, 2.27, 31.46], [-5.51, 11.54, 31.46], [-3.94, 9.12, 42.77], [-2.97, 4.7, 42.77], [-2.07, 7.26, 42.94], [-4.84, 6.56, 42.94], [-0.66, 5.85, 41.31], [-6.24, 7.97, 41.31], [-1.73, 8.64, 40.75], [-3.45, 6.91, 40.75], [-2.73, 4.46, 40.31], [-4.18, 9.36, 40.31], [-1.57, 6.76, 38.95], [-5.33, 7.06, 38.95], [0.87, 6.04, 38.52], [-0.86, 4.32, 38.52], [-3.66, 5.39, 38.01], [-3.25, 8.42, 38.02], [-1.38, 6.52, 36.39], [-5.52, 7.3, 36.39], [-4.59, 9.87, 36.39], [-2.31, 3.95, 36.38], [-3.25, 8.42, 34.76], [-3.66, 5.39, 34.77], [-7.74, 7.98, 34.21], [-5.85, 9.53, 34.22], [-5.41, 7.0, 33.83], [-1.49, 6.82, 33.83], [-3.86, 9.72, 32.38], [-3.04, 4.1, 32.37], [-1.73, 8.64, 31.53], [-3.45, 6.9, 32.37], [-5.73, 8.31, 31.46], [-1.17, 5.51, 31.46]], "relaxed_positions_A": [[-5.18, 8.64, 7.46], [-3.46, 10.36, 7.5], [-6.91, 6.91, 9.84], [-5.19, 8.64, 9.83], [-5.18, 8.64, 12.3], [-3.46, 6.91, 12.3], [-3.46, 10.37, 14.74], [-5.18, 8.64, 14.74], [-5.18, 8.64, 17.18], [-6.91, 10.37, 17.18], [-3.46, 10.37, 19.63], [-5.18, 8.64, 19.63], [-5.18, 8.64, 22.07], [-3.46, 6.91, 22.07], [-3.46, 10.37, 24.51], [-5.18, 8.64, 24.51], [-5.24, 8.58, 26.92], [-6.97, 10.3, 26.98], [-3.61, 10.18, 29.32], [-5.4, 8.48, 29.47], [-5.18, 12.09, 7.46], [-6.92, 10.36, 7.5], [-6.91, 10.37, 9.84], [-5.19, 12.09, 9.83], [-5.18, 12.09, 12.3], [-3.46, 10.37, 12.3], [-6.91, 10.37, 14.74], [-5.18, 12.09, 14.74], [-5.18, 12.09, 17.18], [-6.91, 13.82, 17.18], [-6.91, 10.37, 19.63], [-5.18, 12.09, 19.63], [-5.18, 12.09, 22.07], [-3.46, 10.37, 22.07], [-6.91, 10.37, 24.51], [-5.18, 12.09, 24.51], [-5.24, 12.04, 26.92], [3.46, 3.46, 26.98], [-7.1, 10.21, 29.32], [-5.34, 11.88, 29.47], [-1.73, 5.18, 7.46], [-0.0, 6.91, 7.5], [-3.45, 3.46, 9.84], [-1.73, 5.18, 9.83], [-1.73, 5.18, 12.3], [0.0, 3.46, 12.3], [0.0, 6.91, 14.74], [-1.73, 5.18, 14.74], [-1.73, 5.18, 17.18], [-3.46, 6.91, 17.18], [0.0, 6.91, 19.63], [-1.73, 5.18, 19.63], [-1.73, 5.18, 22.07], [0.0, 3.46, 22.07], [0.0, 6.91, 24.51], [-1.73, 5.18, 24.51], [-1.67, 5.24, 26.92], [-3.46, 6.91, 26.98], [-3.3, 3.64, 29.32], [-1.51, 5.34, 29.47], [-1.73, 8.64, 7.46], [-3.46, 6.91, 7.5], [-3.45, 6.91, 9.84], [-1.73, 8.64, 9.83], [-1.73, 8.64, 12.3], [0.0, 6.91, 12.3], [-3.46, 6.91, 14.74], [-1.73, 8.64, 14.74], [-1.73, 8.64, 17.18], [-3.46, 10.37, 17.18], [-3.46, 6.91, 19.63], [-1.73, 8.64, 19.63], [-1.73, 8.64, 22.07], [-3.46, 3.46, 22.07], [-3.46, 6.91, 24.51], [-1.73, 8.64, 24.51], [-5.18, 5.18, 26.95], [-3.52, 10.31, 26.98], [-3.45, 6.91, 29.37], [-1.73, 8.64, 29.43], [-8.64, 12.09, 7.46], [3.45, 3.45, 7.5], [-10.36, 10.37, 9.84], [1.72, 1.73, 9.83], [1.73, 1.73, 12.3], [-6.91, 10.37, 12.3], [3.46, 3.46, 14.74], [-8.64, 12.09, 14.74], [1.73, 1.73, 17.18], [0.0, 3.46, 17.18], [0.0, 0.0, 19.63], [1.73, 1.73, 19.63], [1.73, 1.73, 22.07], [-6.91, 10.37, 22.07], [0.0, 0.0, 24.51], [1.73, 1.73, 24.51], [-8.64, 12.09, 26.95], [0.06, 3.52, 26.98], [-10.37, 10.37, 29.37], [-8.64, 12.09, 29.43], [1.73, 5.18, 7.46], [-0.0, 3.45, 7.5], [0.0, 3.46, 9.84], [1.72, 5.18, 9.83], [1.73, 5.18, 12.3], [3.46, 3.46, 12.3], [0.0, 3.46, 14.74], [-1.73, 1.73, 14.74], [1.73, 5.18, 17.18], [0.0, 6.91, 17.18], [0.0, 3.46, 19.63], [1.73, 5.18, 19.63], [-1.73, 1.73, 22.07], [3.46, 3.46, 22.07], [0.0, 3.46, 24.51], [1.73, 5.18, 24.51], [-1.67, 1.78, 26.92], [-3.39, 3.51, 26.98], [0.19, 3.61, 29.32], [-1.57, 1.94, 29.47], [1.24, 3.94, 42.8], [-8.15, 9.88, 42.8], [-7.25, 12.44, 42.97], [0.34, 1.38, 42.97], [-5.85, 11.03, 41.34], [-1.06, 2.79, 41.34], [-6.91, 13.82, 40.78], [-8.64, 12.09, 40.78], [-7.91, 9.64, 40.34], [1.0, 4.18, 40.34], [-6.76, 11.95, 38.98], [-0.15, 1.88, 38.98], [-4.32, 11.23, 38.55], [-6.05, 9.5, 38.55], [-8.84, 10.58, 38.04], [1.94, 3.24, 38.05], [-6.53, 11.74, 36.41], [-0.38, 2.08, 36.41], [0.5, 4.61, 36.4], [-7.41, 9.21, 36.4], [1.96, 3.29, 34.75], [-8.86, 10.53, 34.75], [0.85, 5.87, 34.23], [-1.04, 4.3, 34.23], [-0.07, 1.97, 33.85], [-6.84, 11.85, 33.85], [0.63, 3.86, 32.35], [-7.54, 9.96, 32.35], [-10.36, 10.37, 32.36], [-8.64, 12.09, 31.52], [-1.38, 2.25, 31.45], [-5.52, 11.57, 31.45], [-3.95, 9.12, 42.8], [-2.97, 4.7, 42.8], [-2.07, 7.26, 42.97], [-4.84, 6.56, 42.97], [-0.67, 5.85, 41.34], [-6.24, 7.97, 41.34], [-1.73, 8.64, 40.78], [-3.46, 6.91, 40.78], [-2.73, 4.46, 40.34], [-4.18, 9.36, 40.34], [-1.58, 6.76, 38.98], [-5.33, 7.06, 38.98], [0.87, 6.05, 38.55], [-0.86, 4.32, 38.55], [-3.66, 5.4, 38.04], [-3.25, 8.43, 38.05], [-1.38, 6.53, 36.41], [-5.53, 7.29, 36.41], [-4.61, 9.86, 36.4], [-2.3, 3.96, 36.4], [-3.29, 8.41, 34.75], [-3.62, 5.41, 34.75], [-7.76, 7.95, 34.23], [-5.87, 9.52, 34.23], [-5.43, 6.98, 33.85], [-1.48, 6.84, 33.85], [-3.86, 9.74, 32.35], [-3.04, 4.08, 32.35], [-1.73, 8.64, 31.52], [-3.45, 6.91, 32.36], [-5.71, 8.3, 31.45], [-1.2, 5.52, 31.45]], "largest_force_eV_per_A": 0.015}, "notes_on_the_results": {"warnings": ["The Fermi level has reached r²SCAN's own conduction band, whose carriers hold it back, so the barriers are less sure. The edges are read just behind the relaxed atoms.", "A negative barrier's size isn't reliable, since the edges were corrected after the charge had settled, and the k-mesh misses the band's extremum. It means that there is little or no barrier, and that the other is about the gap."]}, "run_times": ["structure search with the learned potential PET-MAD and D3 (184 atoms): 369 s on 16 vCPUs (AMD EPYC).", "r²SCAN+rVV10 potentials and edges of a bulk crystal in our DFT code (2 atoms): 4 s on 16 vCPUs (AMD EPYC).", "HSE06 band edges of a bulk crystal in our DFT code (2 atoms): 5 s on 16 vCPUs (AMD EPYC).", "r²SCAN+rVV10 relaxation of a slab in our DFT code, 7 runs (64 to 184 atoms): 77 to 904 s each on 16 vCPUs (AMD EPYC, Intel Xeon).", "r²SCAN+rVV10 single point of a slab in our DFT code, 3 runs (184 atoms): 168 to 236 s each on 60 vCPUs (AMD EPYC, Intel Xeon).", "r²SCAN+rVV10 single point of a slab in our DFT code, 4 runs (64 to 120 atoms): 51 to 191 s each on 16 vCPUs (Intel Xeon)."]}